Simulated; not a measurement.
{"property": "nucleation of a metal on a surface: a small cluster, flat against heaped", "metal": "Sn", "atoms": 5, "substrate": "α-cristobalite SiO₂(101) with 4.9 single silanols per nm²", "series": ["Sn clusters on α-cristobalite SiO₂(101) with 4.9 single silanols per nm², by the number of atoms", "Clusters of 5 atoms on α-cristobalite SiO₂(101) with 4.9 single silanols per nm², by the metal", "Clusters of 5 Sn atoms, by the substrate"], "slab": "The slab was cut from the bulk crystal, with two sheets of tetrahedra. Its lowest layers are held at the bulk's places, and their cut bonds are capped with H. Its top was annealed with the learned potential PET-MAD-S 1.6, and r²SCAN+rVV10 then chose among several forms. Its cell has 112 atoms.", "method": "Plane-wave PAW DFT, with a dipole correction, a 2×2 k-mesh and 0.03 eV of Gaussian smearing, from which the energies are extrapolated to none. r²SCAN+rVV10 (cutoff 570 eV) chose the structures. PBEsol (510 eV) and rev-vdW-DF2 (510 eV) relaxed those again wherever they give a value, with no wider search. All are on r²SCAN+rVV10's lattice. In the DFT code each final energy had a search for lower electronic states with collinear spins, which doesn't try every magnetic order. There is no spin–orbit, zero-point or thermal term, and no vibrations were calculated. The free atom is in each method's lowest state, which needn't be the real atom's.", "search": "The learned potentials PET-MAD-S v1.6.0 and PET-OMat-S v1.0.0 (with D3) and a third one relaxed 510 random, grown and altered starts, and any that split or came within 4.3 Å of its periodic image was dropped. r²SCAN+rVV10 at 450 eV on a 1×1 k-mesh shifted off Γ began to relax 20 of their low structures, and went on with 6, of which 4 had the full settings. A potential also chose some of the relaxations' steps, but every structure here ends on DFT's own forces (at most 0.06 eV/Å, or 0.08 in the other relaxed methods).", "definitions": "A cluster is heaped if an atom sits on top of others, or stands over 1.2 Å above one and clearly further from the slab, so an upright one counts. Any other is called flat, and can be tilted, puckered or even three-dimensional. Either may be a saddle. One under which a bond of the slab has parted counts apart, as reacted. Reactions, alloying and defects weren't searched for. But for their difference, the energies are of the lower of flat and heaped, and a positive binding is a gain.", "known_errors": "This method missed our own marks against measurements. In r²SCAN+rVV10, dimers' binding on metals had a median error of 47% (0.09 eV; always guessing the measured median gives 34%), too strong in 6 of 14, with the right sign in 10 of 11 changes over 0.1 eV. Lone atoms' binding, nearly all on metals, had a median error of 26% (0.53 eV; always guessing the measured median gives 15%), too strong in 21 of 26, with the right sign in 48 of 62 changes over 0.1 eV. Whether the flat cluster of six is the lower gave the observed wetting in 50 of 59 pairs, and wrongly said 'wets' in 9 and 'does not wet' in 0, while guessing that metals alone are wetted gets 50. No nitride, silica or passivated face was among these. A search of twice the effort from another seed, on 25 random pairs of this sort, ended over 0.1 eV lower for 8 of 129 structures and as much higher for 1 (by at most 1.2 eV, or 11% of that one's binding against free atoms). It found 6 forms that the first hadn't, and missed 3. With a denser mesh (and a metal one layer thicker) or a wider sheet, the binding per atom of 12 clusters of four against free atoms moved by at most 0.09 eV (2%). Heaped less flat moved by at most 0.11 eV (10% of its mean size), but for one case whose new search missed the lowest heap, by 2.0 eV.", "doubts": ["Some of these results are doubtful; see the notes after them."], "note": "Its flat form's atoms differ in height by 1.9 Å, so that form isn't a level layer.", "energies_eV": {"heaped less flat, for the whole cluster (positive if flat is lower)": {"r²SCAN+rVV10": -0.48, "PBEsol": -0.55, "rev-vdW-DF2": -0.42}, "binding per atom, against lone adatoms": {"r²SCAN+rVV10": 1.84, "PBEsol": 2.04, "rev-vdW-DF2": 1.89}, "binding of the last atom, against a lone adatom": {"r²SCAN+rVV10": 2.31, "PBEsol": 2.55, "rev-vdW-DF2": 2.35}, "binding per atom, against free atoms": {"r²SCAN+rVV10": 2.6, "PBEsol": 2.76, "rev-vdW-DF2": 2.59}, "binding against two clusters, of 3 and 2 atoms": {"r²SCAN+rVV10": 3.76, "PBEsol": 4.14, "rev-vdW-DF2": 3.58}}, "agreement_on_the_sign": {"heaped less flat, for the whole cluster (positive if flat is lower)": "all 3 methods agree", "binding per atom, against lone adatoms": "all 3 methods agree"}, "structures_in_r²SCAN+rVV10": {"surface_cell_ang": [[12.86, 0.0], [-2.05, 12.69]], "flat": {"shape": "three-dimensional", "raised_atoms": 0, "distances_between_neighbours_ang": [2.73, 2.75, 2.82, 2.89, 2.89, 3.1, 3.18], "each_atom's_nearest_in_the_slab_ang": ["H 2.99, O 3.22", "O 3.49", "H 3.14, H 3.30", "H 3.02", "H 3.04"], "heights_over_the_clean_slab's_highest_atom_but_H_ang": [1.45, 3.09, 2.58, 3.35, 1.43], "largest_move_of_a_slab_atom_but_H_ang": 0.4, "bader_charge_e": 0.19, "atoms'_Hirshfeld_moments_muB": [0.0, 0.0, 0.0, 0.0, 0.0], "moment_of_the_cell_muB": 0.0, "highest_filled_and_lowest_empty_level_on_the_mesh_from_the_vacuum_eV": [-5.19, -3.85], "binding_within_the_cluster_lifted_off_and_frozen_eV": 11.8, "binding_of_that_frozen_cluster_to_the_slab_eV": 0.75, "distance_to_its_periodic_image_ang": 8.5, "atoms_from_its_middle_ang": ["Sn 1.43 -2.02 -0.93", "Sn -0.89 -1.54 0.71", "Sn 1.39 0.49 0.20", "Sn -0.36 2.43 0.97", "Sn -1.57 0.64 -0.95"], "nearest_slab_atoms_ang": ["H 3.52 -0.17 -2.00", "H 0.35 2.77 -1.94", "O -0.04 -1.25 -3.69", "O -1.55 -3.04 -2.38"]}, "heaped": {"shape": "three-dimensional", "raised_atoms": 2, "distances_between_neighbours_ang": [2.8, 2.81, 2.81, 2.81, 2.81, 2.83, 3.55, 3.67], "each_atom's_nearest_in_the_slab_ang": ["O 4.62", "H 4.58", "O 2.97, H 3.08, H 3.18", "H 2.97, H 3.26", "H 3.07, O 3.38"], "heights_over_the_clean_slab's_highest_atom_but_H_ang": [4.1, 4.45, 2.36, 1.69, 1.75], "largest_move_of_a_slab_atom_but_H_ang": 0.33, "bader_charge_e": 0.14, "atoms'_Hirshfeld_moments_muB": [0.0, 0.0, 0.0, 0.0, 0.0], "moment_of_the_cell_muB": 0.0, "highest_filled_and_lowest_empty_level_on_the_mesh_from_the_vacuum_eV": [-5.33, -3.51], "binding_within_the_cluster_lifted_off_and_frozen_eV": 12.37, "binding_of_that_frozen_cluster_to_the_slab_eV": 0.65, "distance_to_its_periodic_image_ang": 9.7, "atoms_from_its_middle_ang": ["Sn 0.72 -1.06 1.23", "Sn -0.40 1.49 1.58", "Sn -1.43 -1.53 -0.51", "Sn -0.74 1.11 -1.18", "Sn 1.86 -0.01 -1.12"], "nearest_slab_atoms_ang": ["H 1.40 2.72 -2.45", "O -0.32 -2.98 -2.85", "H -3.52 -0.17 -2.33", "H -2.93 -3.26 -2.72", "O 1.22 -1.26 -4.19"]}}, "lone_adatom": {"binding_against_the_free_atom_eV": {"r²SCAN+rVV10": 0.77, "PBEsol": 0.72, "rev-vdW-DF2": 0.7}, "in_r²SCAN+rVV10": {"each_atom's_nearest_in_the_slab_ang": ["O 2.39, H 2.74"], "heights_over_the_clean_slab's_highest_atom_but_H_ang": [1.9], "largest_move_of_a_slab_atom_but_H_ang": 0.51, "bader_charge_e": 0.09, "atoms'_Hirshfeld_moments_muB": [1.7], "moment_of_the_cell_muB": 2.0, "highest_filled_and_lowest_empty_level_on_the_mesh_from_the_vacuum_eV": [-4.47, -2.6]}}, "free_atom's_unpaired_electrons": {"r²SCAN+rVV10": 2.0, "PBEsol": 2.0, "rev-vdW-DF2": 2.0, "HSE06+D3(BJ)": 2.0}, "clean_slab_in_r²SCAN+rVV10": {"band_edges_from_the_vacuum_on_a_2x2_mesh_through_Gamma_eV": [-8.31, -1.59]}, "other_runs": "Those of the lone adatom, the clean slab and the other references are in this pair's record of two atoms, and each smaller cluster's in its own.", "notes_on_the_results": {"doubts": ["The program questioned the state or energy of the free atom in PBEsol (fractionally_occupied_shell) and the free atom in rev-vdW-DF2 (fractionally_occupied_shell)."]}, "run_times": ["relaxations with a learned potential, and not DFT, 5 runs (117 atoms): 1 to 43 s each on one shared H100.", "search for a cluster's structures on the learned potential PET-MAD-S v1.6.0 (117 atoms): 662 s on 8 vCPUs (AMD EPYC).", "search for a cluster's structures on the learned potential PET-OMat-S v1.0.0 (117 atoms): 1,322 s on 8 vCPUs (AMD EPYC).", "r²SCAN+rVV10 points of a first look at a cluster, in the DFT code, 8 runs (117 atoms): 87 to 310 s each on 8 vCPUs (AMD EPYC, AMD EPYC 9755, Intel Xeon).", "r²SCAN+rVV10 points of a first look at a cluster (first steps chosen on PET-MAD-S v1.6.0, corrected to them), in the DFT code, 5 runs (117 atoms): 101 to 482 s each on 8 vCPUs (AMD EPYC, AMD EPYC 9755, Intel Xeon).", "r²SCAN+rVV10 points of a first look at a cluster (first steps chosen on PET-OMat-S v1.0.0, corrected to them), in the DFT code, 7 runs (117 atoms): 102 to 329 s each on 8 vCPUs (AMD EPYC, Intel Xeon).", "r²SCAN+rVV10 points that relax a cluster, in the DFT code, 5 runs (117 atoms): 60 to 134 s each on 8 vCPUs (AMD EPYC, AMD EPYC 9755).", "r²SCAN+rVV10 points that relax a cluster (first steps chosen on PET-MAD-S v1.6.0, corrected to them), in the DFT code (117 atoms): 56 s on 8 vCPUs (AMD EPYC).", "r²SCAN+rVV10 points that relax a cluster, with the search for lower states, in the DFT code, 4 runs (117 atoms): 147 to 438 s each on 16 vCPUs (AMD EPYC, AMD EPYC 9755, Intel Xeon).", "PBEsol points that relax a cluster, with the search for lower states, in the DFT code, 2 runs (117 atoms): 137 to 192 s each on 16 vCPUs (AMD EPYC, Intel Xeon).", "rev-vdW-DF2 points that relax a cluster, with the search for lower states, in the DFT code, 2 runs (117 atoms): 120 to 172 s each on 16 vCPUs (AMD EPYC, Intel Xeon).", "r²SCAN+rVV10 single points of a cluster lifted off its slab, with the search for lower states, in the DFT code, 2 runs (5 atoms): 129 to 143 s each on 8 vCPUs (AMD EPYC 9755)."]}